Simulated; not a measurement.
{"title": "Ordered monolayers of R–NH₂ (R = butyl) on bare CoSi₂(111), ending in a Si–Co–Si trilayer", "method": "Plane-wave PAW DFT in VASP 6.6.1, at 0 K with no vibrations. rev-vdW-DF2 relaxed the structures, and r²SCAN+rVV10, optB88-vdW and BEEF-vdW are single points on those. The three vdW-DFs use VASP's recommended PAW datasets at 500 eV, and r²SCAN+rVV10 harder ones at 600 eV. The single points have real-space projectors, a dipole correction and on a metal a finer mesh of k-points than the relaxations. Smearing is Gaussian, of 0.15 eV on a metal and otherwise 0.03, and energies are extrapolated to none. At each density, rigid molecules with extended chains were packed from random starts, the learned potential PET-MAD-S with D3 relaxed and varied the best of those, and DFT relaxed the lowest few. The free molecule is the lowest of up to four conformers, with its chain extended.", "known_errors": "This kind of calculation missed our marks against measured monolayers, each of which was compared at its measured density, or else at the one with the lowest energy per molecule. For 33 layers the change of work function was off by 0.5 to 0.6 eV (69 to 87%, by the functional), mostly too negative, which is about as poor as guessing one value. Only 8 of those were measured from a clean face, and there rev-vdW-DF2 was off by 0.4 eV (56%). The tilts of 22 were off by 23° (109%), mostly too large. The thicknesses of 13 were off by 18%, and the densities of 18 by 19%, both mostly too small. The energies are unchecked. A second, harder search of 55 random layers found a packing over 0.1 eV lower for 3 of them, by up to 0.3 eV (16%). It moved their changes of work function, which depend strongly on the packing, by about 0.14 eV (12%) on average, and by up to 1.6 eV. Finer k-points moved 16 layers' energies by at most 0.02 eV (0.3% on average). The layer is a perfect crystal with at most three molecules in its cell, on a flat face. So small a cell can space the heads unevenly, which overstates a layer's crowding. A real layer has disordered chains, domains and pinholes, and may rebuild the face, as thiolates do on Cu, Ag and Au by binding adatoms. The search started from the stated form of the head, with acidic protons free to move, so another form may be lower. No barrier to forming the layer, or to its falling apart, was calculated. The energies leave out the entropy that a gas loses on binding, and any solvent, so they don't by themselves say which density forms. ", "face": {"name": "bare CoSi₂(111), ending in a Si–Co–Si trilayer", "made": "The slab was cut from the bulk crystal, with 3 Si–Co–Si trilayers. The lowest is held at the bulk's places. It keeps the lattice constants of r²SCAN+rVV10, and was relaxed again in each layer's own cell."}, "molecule": {"formula": "C₄H₁₁N", "smiles": "NCCCC", "R": "butyl"}, "equation": "R–NH₂ → RNH₂*", "notation": "* marks what is on the face, and a negative energy is downhill from the clean face and the gas. A tilt is from the face's normal, and the thickness runs from the clean face's highest atom to each molecule's highest, both other than H, and is averaged over the cell's molecules. The change of work function is that of the vacuum level over the face, against that under the slab.", "layers": [{"molecules_per_nm²": 5.47, "area_per_molecule_Å²": 18.3, "molecules_in_the_cell": 2, "k_points": "7×7", "energy_per_area_in_rev-vdW-DF2_eV_per_nm²": -4.5, "work_function_of_the_clean_slab_eV": {"rev-vdW-DF2": 5.31, "r²SCAN+rVV10": 5.34, "optB88-vdW": 5.31, "BEEF-vdW": 5.36}, "gauche_bonds_within_the_cell's_tails": 0, "each_molecule's_bonds_to_the_face_Å": ["none", "N–Si 1.95"], "packings_relaxed_with_the_potential": 80, "DFT's_other_packings_above_it_eV_per_molecule": [0.05, 0.07], "notes_on_the_results": {"doubts": ["Not every molecule has a bond to the face, going by distances."]}}, {"molecules_per_nm²": 4.1, "area_per_molecule_Å²": 24.4, "molecules_in_the_cell": 2, "k_points": "6×6", "energy_per_area_in_rev-vdW-DF2_eV_per_nm²": -4.3, "work_function_of_the_clean_slab_eV": {"rev-vdW-DF2": 5.32, "r²SCAN+rVV10": 5.34, "optB88-vdW": 5.32, "BEEF-vdW": 5.37}, "gauche_bonds_within_the_cell's_tails": 0, "each_molecule's_bonds_to_the_face_Å": ["none", "N–Si 1.96"], "packings_relaxed_with_the_potential": 80, "DFT's_other_packings_above_it_eV_per_molecule": [0.12, 0.17], "notes_on_the_results": {"doubts": ["Not every molecule has a bond to the face, going by distances."]}}, {"molecules_per_nm²": 3.28, "area_per_molecule_Å²": 30.5, "molecules_in_the_cell": 2, "k_points": "5×7", "energy_per_area_in_rev-vdW-DF2_eV_per_nm²": -3.8, "work_function_of_the_clean_slab_eV": {"rev-vdW-DF2": 5.32, "r²SCAN+rVV10": 5.34, "optB88-vdW": 5.31, "BEEF-vdW": 5.37}, "gauche_bonds_within_the_cell's_tails": 0, "each_molecule's_bonds_to_the_face_Å": ["N–Si 1.93", "none"], "packings_relaxed_with_the_potential": 80, "DFT's_other_packings_above_it_eV_per_molecule": [0.04, 0.07], "notes_on_the_results": {"doubts": ["Not every molecule has a bond to the face, going by distances."]}}], "between_the_densities": {"molecules_per_nm²_with_the_lowest_energy_per_molecule": {"rev-vdW-DF2": 3.28, "r²SCAN+rVV10": 3.28, "optB88-vdW": 3.28, "BEEF-vdW": 3.28}, "one_density_is_within_0.05_eV_of_the_lowest_in_every_method": true, "energy_of_each_added_molecule_eV": {"from 3.28 to 4.10 per nm²": {"rev-vdW-DF2": -0.6, "r²SCAN+rVV10": -0.7, "optB88-vdW": -0.7, "BEEF-vdW": -0.5}}, "note": "An added molecule's energy is a small difference between two layers, which magnifies their errors several times."}, "structure_of_one_layer": {"molecules_per_nm²": 5.47, "cell_Å": [[-5.629, 3.25, 0.0], [0.0, -6.5, 0.0], [0.0, 0.0, 36.0]], "atoms_Å": ["Si -3.75 0.00 1.00 held", "Co 0.00 -4.33 1.77 held", "Si 0.00 -2.17 2.53 held", "Si -1.89 -1.10 4.05", "Co -3.78 -2.17 4.88", "Si -3.76 -0.01 5.67", "Si -5.64 1.08 7.21", "Co -1.90 -3.27 7.93", "Si -1.90 -1.11 8.65", "Si 0.00 0.00 1.00 held", "Co -1.88 -1.08 1.77 held", "Si -1.88 1.08 2.53 held", "Si -3.77 2.15 4.05", "Co -5.64 1.08 4.88", "Si -5.64 3.25 5.70", "Si -1.90 1.07 7.20", "Co -3.77 -0.01 7.97", "Si -3.77 2.16 8.69", "Si -1.88 -3.25 1.00 held", "Co -3.75 2.17 1.77 held", "Si -3.75 -2.17 2.53 held", "Si -5.65 -1.09 4.06", "Co -1.88 1.07 4.88", "Si -1.88 -3.26 5.64", "Si -3.78 -2.18 7.20", "Co -5.65 3.25 8.02", "Si -5.65 -1.08 8.66", "N -7.69 -2.58 11.75", "C -7.13 -3.73 12.47", "C -7.19 -3.55 13.98", "C -6.53 -4.70 14.75", "C -6.60 -4.55 16.27", "H -8.60 -2.32 12.15", "H -7.89 -2.84 10.76", "H -6.08 -3.86 12.14", "H -7.63 -4.69 12.19", "H -6.72 -2.59 14.25", "H -8.24 -3.44 14.29", "H -5.48 -4.79 14.44", "H -7.00 -5.65 14.46", "H -6.08 -3.64 16.61", "H -7.64 -4.48 16.62", "H -6.13 -5.40 16.78", "N -5.75 -0.74 10.58", "C -4.75 -1.40 11.45", "C -4.95 -1.02 12.91", "C -4.33 -1.98 13.91", "C -4.57 -1.55 15.36", "H -5.71 0.29 10.66", "H -6.69 -1.07 10.93", "H -3.75 -1.14 11.06", "H -4.87 -2.49 11.29", "H -4.56 0.01 13.08", "H -6.04 -0.96 13.10", "H -3.25 -2.09 13.72", "H -4.74 -2.99 13.74", "H -4.14 -0.56 15.56", "H -5.65 -1.48 15.58", "H -4.13 -2.26 16.08"]}, "run_times": ["rev-vdW-DF2 relaxation of a molecule in VASP, with the learned potential PET-MAD-S choosing the steps, 2 runs (16 atoms): 189 to 276 s each on 32 vCPUs (AMD EPYC).", "single points of a molecule in VASP, in rev-vdW-DF2, optB88-vdW, BEEF-vdW (16 atoms): 224 s on 32 vCPUs (AMD EPYC).", "single points of a molecule in VASP, in r²SCAN+rVV10 (16 atoms): 197 s on 32 vCPUs (Intel Xeon).", "search over packings with the learned potential PET-MAD-S and D3, 3 runs (59 to 77 atoms): 310 to 567 s each on 32 vCPUs (AMD EPYC).", "rev-vdW-DF2 relaxation in VASP, with the learned potential PET-MAD-S choosing the steps, 9 runs (59 to 77 atoms): 1,100 to 5,805 s each on 32 vCPUs (AMD EPYC, Intel Xeon).", "rev-vdW-DF2 relaxation in VASP, with the learned potential PET-MAD-S choosing the steps, 7 runs (27 to 45 atoms): 1,115 to 2,330 s each on 16 vCPUs (AMD EPYC, Intel Xeon).", "single points in VASP, in rev-vdW-DF2, optB88-vdW, BEEF-vdW, 4 runs (59 to 77 atoms): 2,152 to 2,622 s each on 32 vCPUs (AMD EPYC, Intel Xeon).", "single points in VASP, in r²SCAN+rVV10, 6 runs (27 to 77 atoms): 3,379 to 7,644 s each on 32 vCPUs (AMD EPYC, Intel Xeon).", "single points in VASP, in rev-vdW-DF2, with spin, 3 runs (59 to 77 atoms): 560 to 1,132 s each on 32 vCPUs (AMD EPYC, Intel Xeon).", "single points in VASP, in rev-vdW-DF2, optB88-vdW, BEEF-vdW, 4 runs (27 to 45 atoms): 2,097 to 4,440 s each on 16 vCPUs (AMD EPYC, Intel Xeon)."]}